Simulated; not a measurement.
{"formula": "Na5EuNbP4", "space_group": "Cc", "property": "magnetic ground state among collinear orders", "method": {"name": "r²SCAN", "program": "dft", "known_error": "On compounds whose moments are Eu's in our tests, it told rightly whether a magnet has a net moment or is an antiferromagnet in 40 of 65, gave a net moment to 25 of the 51 antiferromagnets, and gave moments to all 6 that have no magnetic order. Its competing phases and elements may have used any of our builds. Put on one zero, their energies agreed within 0.13 meV per atom in nine of ten, but about one magnetic run in fifty ended in another state."}, "notes": ["The moments are spins alone, and a site's is that within a sphere whose radius is about 0.4 of its atom's shortest bond.", "r²SCAN can make the volume of a compound of divalent Eu 5% too small.", "r²SCAN puts europium's filled 4f states too high, so the real gap may be much wider than r²SCAN's."], "caution": "Some of these results are doubtful; see the notes after them.", "structure": {"cell": {"a": 9.249, "b": 16.078, "c": 7.267, "beta": 91.04}, "sites": [["Na", "4a", 0, 0.0337, 0], ["Na", "4a", 0.0112, 0.3611, 0.3354], ["Na", "4a", 0.2274, 0.4309, 0.8077], ["Na", "4a", 0.2887, 0.0703, 0.3475], ["Na", "4a", 0.3021, 0.2667, 0.4992], ["Eu", "4a", 0.2094, 0.236, 0.0064], ["Nb", "4a", 0.0077, 0.1649, 0.6105], ["P", "4a", 0.0026, 0.3066, 0.7206], ["P", "4a", 0.0082, 0.171, 0.2812], ["P", "4a", 0.2178, 0.0976, 0.7312], ["P", "4a", 0.2896, 0.4024, 0.201]], "relaxed_in": "r²SCAN", "starting_structure": "a guess, made by putting other elements into another crystal's structure, and relaxing or resizing it with learned potentials"}, "values": {"magnetic_order": "ferromagnetic", "kind_of_order_is_decided_in_this_method": false, "net_moment_μB_per_formula_unit": 7.0, "magnetisation_T": 0.3, "site_moments_μB": {"Eu": 6.78, "Nb": 0.06}, "list_of_orders": [{"order": "parallel spins", "energy_meV_per_magnetic_atom": 0}, {"order": "spins opposed in none of the Eu–Eu pairs at 5.85 Å, none at 5.95 Å and all at 8.41 Å", "energy_meV_per_magnetic_atom": 0.3}, {"order": "spins opposed in half of the Eu–Eu pairs at 5.85 Å, half at 5.95 Å and none at 8.41 Å", "energy_meV_per_magnetic_atom": 1.6}, {"order": "spins opposed in half of the Eu–Eu pairs at 5.85 Å, half at 5.95 Å and all at 8.41 Å", "energy_meV_per_magnetic_atom": 1.7}, {"order": "spins opposed in all of the Eu–Eu pairs at 5.85 Å, all at 5.95 Å and none at 8.41 Å", "energy_meV_per_magnetic_atom": 2.8}]}, "ground_state": {"method": "r²SCAN", "program": "dft", "energy_above_hull_meV_per_atom": 0}, "notes_on_the_results": {"notes": ["By their coarse meshes of k-points, the list's energies can be several meV off.", "The magnetic order is undecided, since the lowest states are too close to rank with confidence. One of them has opposed spins and no net moment, and the values are for another.", "This is the lowest state found from nine collinear starts. The list's distances and energies, per Eu, are from rougher runs with fewer k-points, on the structure relaxed from parallel spins. With the full k-points, and relaxed only where that promised a gain, the best other state lies 0.3 meV per Eu higher. The gap depends on the order: in r²SCAN and on the same k-points, another state, with opposed spins and no net moment, has a gap that is 0.06 eV wider. In the rougher runs, an opposed order at +3.1 meV per Eu has a gap in r²SCAN that is 0.13 eV wider than parallel spins'. The list leaves out further states, from +2.6 up."]}}